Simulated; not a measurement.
{"formula": "Eu2SeAt2", "space_group": "R-3m", "property": "effective masses", "method": {"name": "r²SCAN+rVV10 without spin–orbit coupling or phonons, as the bare bands' conductivity masses, averaged over each edge's carriers at 300 K", "program": "The DFT code and BoltzTraP2 26.3.1"}, "notes": ["A carrier's mass is the harmonic mean over directions.", "The distance to the next band is the least at one k-point, among the states within 0.1 eV of the edge.", "A density-of-states mass is that of one band with both spins which would hold as many carriers.", "Spin–orbit coupling splits a degenerate valence top, and can make the holes' density-of-states mass lighter.", "The moments are held in their order, which a real crystal may have lost at 300 K. Another order, even of nearly the same energy, can halve or double a heavy mass.", "r²SCAN+rVV10 puts europium's filled 4f states too high, so the holes here may be theirs where a real crystal's aren't.", "Coordinates of k are in the reciprocal axes of the conventional cell.", "The remaining notes are on the crystal's structure and ground state.", "Nearly all the compounds of At from which the hull is built are copies of like elements' compounds, so a missing competing phase is likelier than usual.", "r²SCAN can make the volume of a compound of divalent Eu 5% too small. Spin–orbit coupling, left out unless a result names it, is strong in At. In our r²SCAN tests it raised four astatides' formation energies by 0.2 eV per At atom, lowered KAtF₄'s by as much, and narrowed the astatides' gaps by up to 0.9 eV.", "r²SCAN puts europium's filled 4f states too high, so the real gap may be much wider than r²SCAN's.", "With spin–orbit coupling a gap in r²SCAN+rVV10 is usually too narrow, so it needn't be nearer the real one than the gap without.", "r²SCAN+rVV10 can choose the wrong magnetic order, or give one to a crystal that really has none."], "caution": "Some of these results are doubtful; see the notes after them.", "values": {"electron_mass_mₑ": 0.53, "electron_masses_by_direction_mₑ": {"in the ab plane": 0.36, "along c": 8.5}, "electron_density_of_states_mass_mₑ": 1.3, "effective_density_of_conduction_states_at_300_K_per_cm3": 3.6e+19, "conduction_bottom_at": "zone-boundary point k = (0.5, 0, 0.5)", "distance_to_the_next_conduction_band_of_its_spin_eV": 1.82, "distance_to_the_conduction_bottom_of_the_other_spin_eV": 0.54, "hole_mass_mₑ": 5.2, "hole_masses_by_direction_mₑ": {"in the ab plane": 3.7, "along c": 24}, "hole_density_of_states_mass_mₑ": 4.6, "effective_density_of_valence_states_at_300_K_per_cm3": 2.5e+20, "valence_top_at": "Γ", "distance_to_the_next_valence_band_of_its_spin_eV": 0.0, "distance_to_the_valence_top_of_the_other_spin_eV": 2.16}, "structure": {"cell": {"a": 4.477, "c": 32.732}, "sites": [["Eu", "6c", 0, 0, 0.3851], ["Se", "3a", 0, 0, 0], ["At", "6c", 0, 0, 0.2191]], "relaxed_in": "r²SCAN+rVV10", "starting_structure": "a guess, made by putting other elements into a structure that a learned potential had relaxed, and scaling its cell"}, "ground_state": {"method": "r²SCAN+rVV10", "program": "dft", "energy_above_hull_meV_per_atom": 21, "magnetic_order": "ferromagnetic", "kind_of_order_is_decided_in_this_method": false}, "notes_on_the_results": {"notes": ["Spin–orbit coupling, which is left out, takes much of r²SCAN+rVV10's gap, so the real masses may be far from these, and even several times lighter.", "Two bands of one spin meet at the valence top, to within 5 meV.", "The gap of these bands, 0.14 eV, is well under HSE06's, 1.67, so their edges may be other states than the real ones, or have other shapes.", "The remaining notes are on the crystal's structure and ground state.", "The magnetic order is undecided, since the lowest states are too close to rank with confidence."], "on_the_method": {"known_error": "We have no test on magnets or on bands as narrow as its holes', whose masses depend strongly on the functional, and whose real carriers often hop as small polarons."}}, "run_times": {"this_property": ["r²SCAN+rVV10 single point with band energies, 6 runs (5 atoms, 338 k-points, spin-polarised): from 20 s to 60 s (both of those: bands at 253 k-points) on 16 vCPUs, summing to 4.0 min.", "r²SCAN+rVV10 single point with band energies (5 atoms, 338 k-points, bands at 1 k-point, spin-polarised): 95 s on 4 vCPUs (Intel Xeon).", "BoltzTraP2, band interpolation and Boltzmann transport (5 atoms, 15 bands, 687 irreducible k-points): 43 s on 4 vCPUs (AMD EPYC).", "Together these used 74 vCPU-minutes."]}}